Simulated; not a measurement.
{"property": "segregation of a dopant, solute or vacancy to a planar fault", "host": "Si", "host_structure": "diamond-cubic", "fault": "coherent twin boundary on (1 1 1)", "guest": "Ge on a site of Si, neutral", "series": ["Guests on sites of Si at the coherent twin boundary on (1 1 1) in diamond-cubic Si"], "definition": "A segregation energy is that of the cell with the guest at a site, less that with it at the reference, 8.2 Å from the fault's middle. A negative one means that the fault binds the guest. The record is for this charge alone, which needn't be the stable one.", "method": "r²SCAN in VASP 6.6.1, with plane waves and PAW, in a fixed periodic cell of 288 sites, in which the faults lie 19 Å apart and the guest 13.3 Å from its images. The learned potential PET-MAD, which knows no charge, relaxed 24 starts, with the guest or its neighbours pushed off each site. r²SCAN relaxed every atom, from each ideal site, shaken and without symmetry. It took the PAW files Si and Ge_d, and our own optimiser moved the atoms. Any Bader charges are critic2's, on VASP's grid, and any moments are within the PAW spheres. The plane waves had a cutoff of 390 eV, with Gaussian smearing of 0.01 eV, and energies are taken to zero width. The k-mesh was 2×2×1, shifted off Γ. Each final structure was run with and without spin, unless it had closed shells and a gap of over 0.4 eV, and the lower state kept. HSE06 and PBEsol repeated the main sites as single points on r²SCAN's structures, at 390 and 390 eV. The structures were scaled by 0.999 for PBEsol, which brings the pure host to that functional's own volume. HSE06 began from r²SCAN's spin, at the one k-point (¼, ¼, ¼) and with a coarser grid for the orbitals, and its energies add r²SCAN's change from those to its own mesh and grid. There is no spin–orbit coupling, and no vibration or temperature. Neighbours are listed out to 2.87 Å, or to 1.22 times the nearest one's distance if that is more. The clean fault's and the perfect crystal's values are from smaller cells, with their own meshes and cutoffs.", "known_errors": "No segregation energy has been checked against a measurement. Wider or longer cells moved ten guests' energies by 0.003 eV (3%) on average, and at most by 0.019. A search with about three times the starts, and harder shakes, changed one of 32 cases drawn at random by over 0.01 eV: an interstitial H, by 0.08. None of those guests had a lone pair. Any checks and tests that are quoted were made in another program, our DFT code, on like cells. On 33 cases in semiconductors, the two programs' segregation energies differed on average by 0.005 eV (2%) in r²SCAN and 0.004 (2%) in HSE06, and at most by 0.04 of 1.5 eV.", "segregation_energy_on_the_site_nearest_the_fault's_middle_eV": {"r2SCAN": -0.015, "HSE06": -0.013, "PBEsol": -0.013}, "agreement": "The methods agree on the sign. They span 0.002, or 15% of their mean size.", "sites": [{"height_ang": -1.19, "segregation_energy_eV": {"r2SCAN": -0.015, "HSE06": -0.013, "PBEsol": -0.013}, "r2SCAN": {"without_the_guest": {"stacking": "hexagonal", "neighbours_ang": "3 Si at 2.356, 1 Si at 2.374"}, "neighbours_ang": "3 Si at 2.392, 1 Si at 2.409", "move_off_the_site_ang": 0.0, "bader_charge_e": -0.4, "gap_on_a_mesh_that_misses_the_band_edges_eV": 1.04}}, {"height_ang": -1.97, "segregation_energy_eV": {"r2SCAN": 0.004, "HSE06": 0.004, "PBEsol": 0.005}, "r2SCAN": {"without_the_guest": {"stacking": "cubic", "neighbours_ang": "4 Si at 2.356"}, "neighbours_ang": "4 Si at 2.392", "move_off_the_site_ang": 0.0, "bader_charge_e": -0.4, "gap_on_a_mesh_that_misses_the_band_edges_eV": 1.04}}, {"height_ang": -4.33, "segregation_energy_eV": {"r2SCAN": 0.002}, "r2SCAN": {"without_the_guest": {"stacking": "cubic", "neighbours_ang": "4 Si at 2.355"}, "neighbours_ang": "4 Si at 2.390", "move_off_the_site_ang": 0.0, "bader_charge_e": -0.4, "gap_on_a_mesh_that_misses_the_band_edges_eV": 1.04}}, {"height_ang": -5.11, "segregation_energy_eV": {"r2SCAN": 0.0}, "r2SCAN": {"without_the_guest": {"stacking": "cubic", "neighbours_ang": "4 Si at 2.355"}, "neighbours_ang": "4 Si at 2.390", "move_off_the_site_ang": 0.0, "bader_charge_e": -0.4, "gap_on_a_mesh_that_misses_the_band_edges_eV": 1.04}}, {"height_ang": -7.47, "segregation_energy_eV": {"r2SCAN": 0.0}, "r2SCAN": {"without_the_guest": {"stacking": "cubic", "neighbours_ang": "4 Si at 2.355"}, "neighbours_ang": "4 Si at 2.391", "move_off_the_site_ang": 0.0, "bader_charge_e": -0.4, "gap_on_a_mesh_that_misses_the_band_edges_eV": 1.04}}, {"height_ang": 8.25, "role": "the reference", "stands_at_eV": 0.0, "r2SCAN": {"without_the_guest": {"stacking": "cubic", "neighbours_ang": "4 Si at 2.355"}, "neighbours_ang": "4 Si at 2.391", "move_off_the_site_ang": 0.0, "bader_charge_e": -0.4, "gap_on_a_mesh_that_misses_the_band_edges_eV": 1.04}}], "change_in_the_fault's_energy_for_each_percent_of_those_sites_mJ_per_m2": {"about": "It's an estimate for dilute guests spread at random, with no segregation. One part sums the energies on the 8 atomic planes of Si nearest the fault, and is uncertain by about 0.5, from the reference alone. The other is from the fault's own stress, as each per cent changes the lattice by +0.035%, taken as alike along all axes.", "r2SCAN": 0.0, "its_parts": {"from_the_sites": -0.2, "from_the_lattice": 0.2}}, "relaxation_volume_at_the_reference_from_the_cell's_pressure_r2SCAN_ang3": 2.1, "clean_fault_r2SCAN": {"energy_mJ_per_m2": 19.0, "expansion_along_the_normal_ang": 0.017, "volume_for_each_site_ang3": 20.14}, "perfect_crystal_r2SCAN": {"space_group": "Fd-3m (227)", "unstrained_cell_to_which_the_indices_refer": {"a_ang": 5.44, "b_ang": 5.44, "c_ang": 5.44, "alpha": 90.0, "beta": 90.0, "gamma": 90.0}, "bulk_modulus_at_fixed_shape_and_sites_GPa": 98, "unstrained_gap_on_its_own_denser_mesh_eV": 0.78}, "structures_r2SCAN": {"about": "The atoms are those nearest the guest, in Å from it, with z along the fault's normal.", "cell_ang": [[11.54, -6.663, 0.0], [0.0, 13.325, 0.0], [0.0, 0.0, 37.723]], "at_a_height_of_-1.19_ang": ["Ge 0.000 0.000 0.000", "Si 0.001 -2.255 -0.800", "Si -1.952 1.128 -0.800", "Si 1.953 1.127 -0.800", "Si 0.001 0.000 2.409", "Si 0.001 -2.225 -3.148", "Si -1.926 -3.339 -0.002", "Si -3.855 0.001 -0.002", "Si 1.930 3.338 -0.002", "Si 1.928 -3.340 -0.001", "Si -1.926 1.114 -3.149", "Si -1.928 3.339 -0.002", "Si 1.929 1.114 -3.149", "Si 3.857 0.001 -0.002", "Si 1.928 1.113 3.168", "Si 0.001 -2.225 3.169", "Si -1.927 1.113 3.168"], "at_the_reference": ["Ge 0.000 0.000 0.000", "Si -0.002 -2.253 -0.800", "Si -0.001 0.000 2.391", "Si 1.950 1.129 -0.799", "Si -1.952 1.128 -0.799", "Si 1.925 -3.337 -0.002", "Si 3.854 0.002 -0.003", "Si -1.928 -1.113 3.146", "Si 1.927 -1.113 3.146", "Si -0.001 2.226 3.146", "Si -1.928 -3.338 -0.002", "Si 1.927 3.340 -0.003", "Si -0.001 -2.224 -3.150", "Si -3.856 0.003 -0.003", "Si -1.929 3.339 -0.003", "Si 1.927 1.116 -3.149", "Si -1.930 1.116 -3.149"]}, "run_times": ["r²SCAN relaxation of the perfect crystal, in VASP (2 atoms): 40 s on 16 vCPUs (AMD EPYC).", "r²SCAN relaxation of a fault, with single points of it and of the perfect crystal, in VASP (24 atoms): 175 s on 32 vCPUs (Intel Xeon).", "a search of a guest's sites and forms on the learned potential PET-MAD (288 atoms): 114 s on 16 vCPUs (AMD EPYC).", "r²SCAN runs of the wide cell without a guest, in VASP, 2 runs (288 atoms): 1,156 to 2,987 s each on 32 vCPUs (AMD EPYC).", "r²SCAN relaxation and single point of a guest at one site, in VASP, 6 runs (288 atoms): 2,612 to 4,955 s each on 32 vCPUs (AMD EPYC).", "HSE06 single points on r²SCAN's structures, in VASP, 3 runs (288 atoms): 6,574 to 7,728 s each on 32 vCPUs (AMD EPYC).", "PBEsol search for the perfect crystal's volume, in VASP (2 atoms): 10 s on 16 vCPUs (Intel Xeon).", "PBEsol single points on r²SCAN's structures, in VASP, 3 runs (288 atoms): 495 to 702 s each on 32 vCPUs (AMD EPYC)."]}